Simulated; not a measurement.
{"material": "Fm-3m SrF₂(110) on Ia-3 Ho₂O₃(110)", "family": "junctions of semiconductors and insulators", "design": {"substrate": "Ho2O3", "film": "SrF2", "fit": 1}, "method": "One abrupt interface between two stoichiometric slabs in vacuum, at 0 K, with the film strained to the substrate. Indices are on the axes of each space group's standard setting. Each crystal was relaxed beforehand in r²SCAN+rVV10 in VASP. The learned potential PET-MAD ranked its faces and endings, and with D3 chose the arrangement, and but for magnetic metals and some other magnets set the film's thinning and inner displacements and each slab's far face, which DFT holds as they are. r²SCAN+rVV10 in our DFT code (PAW, 480 eV, dipole correction) relaxed up to 6 Å on each side of the interface, and the same atoms of each slab alone, for up to three pairs of endings. The values are those of the pair with the highest work of separation less the cost of its two cuts, which is the potential's less what the bare slabs gain in DFT. Band edges are those of the unstrained bulk crystals in HSE06, plus any spin–orbit shift from r²SCAN in VASP, lined up by the atoms' potentials in each slab's middle, and followed to the interface along any field there.", "check_against_measurements": {"summary": "The valence offsets were compared with published measurements on 103 pairs, whatever face was measured, and the conduction offsets on 40, many of them derived from measured gaps. They were 0.91 and 0.93 eV off (root mean square). Half of the valence offsets were within 0.38 eV, but 19 missed by over 1 eV, and the worst by 3.9 eV. Sorted afterwards, those with a face that is said to be made neutral by a partly filled plane, or with a warning of a field, did no better than predicting no change, and those with a gap of over 6 eV were about 1.2 eV off. The work and the dipole are unchecked. About a fifth of the library was added after this comparison: most of its magnets, ordered alloys and semimetals, every crystal of over 24 atoms, and those with Pr, Nd or a noble gas.", "properties": {"valence offset": {"bar": "missed, with a mean error in a change of 0.92 eV, against a bar of 0.35 and 1.76 for predicting no change", "least_change_taken_as_resolved": "0.95 eV"}, "conduction offset": {"bar": "missed, with a mean error in a change of 0.70 eV, against a bar of 0.35 and 1.42 for predicting no change", "least_change_taken_as_resolved": "0.95 eV"}}}, "known_limit": "Where our DFT code holds a lanthanide's 4f shell in the core, it uses pslibrary's PAW files with an added f projector. That projector was set by agreement with VASP, so a repeat in VASP isn't wholly independent. Our DFT code often warns that a k-mesh, which is shifted off Γ, lacks the crystal's symmetry. For 107 bulk crystals with that warning, the HSE06 gaps were within 0.1 eV of VASP's. Its effect on the slabs is untested.", "warnings": ["The 4f electrons of Ho are held in the core, as for a trivalent atom, by pslibrary's PAW files with an added f projector that was set by agreement with VASP.", "Only those faces of Ho₂O₃ that have small cells were tried, so it may have one of lower energy.", "Nothing tests how far the two crystals would react in time, or whether this interface could be grown. Other faces, endings or oxygen contents can give very different values."], "substrate": {"formula": "Ho2O3", "space_group": "Ia-3", "lattice_lengths_A": [10.5, 10.5, 10.5], "face": "(110)", "cells_in_the_ending": 1, "outer_planes_before_relaxing": "Ho₃O₃, HoO₃ at 0.4 Å, HoO₃ at 1.9 Å, Ho₃O₂ at 2.2 Å", "on_the_relaxed_bare_face": "each element's outermost atom lies at a depth of 0.0 Å for O and 0.1 Å for Ho", "hse06_gap_eV": 5.54, "r2scan_rvv10_gap_without_spin_orbit_coupling_eV": 4.48, "spin_orbit_coupling_included": true, "bare_ionisation_energy_eV": 5.9, "bare_electron_affinity_eV": 0.37}, "film": {"formula": "SrF2", "space_group": "Fm-3m", "lattice_lengths_A": [5.774, 5.774, 5.774], "face": "(110)", "cells_in_the_ending": 1, "outer_planes_before_relaxing": "SrF₂, SrF₂ at 2.0 Å", "on_the_relaxed_bare_face": "each element's outermost atom lies at a depth of 0.0 Å for F and 0.1 Å for Sr", "note": "The lattice lengths are the unstrained crystal's, and the bare levels the strained film's.", "hse06_gap_eV": 9.07, "r2scan_rvv10_gap_without_spin_orbit_coupling_eV": 7.5, "spin_orbit_coupling_included": true, "bare_ionisation_energy_eV": 8.54, "bare_electron_affinity_eV": -0.53}, "fit": "6 cells of SrF₂(110) on 2 of Ho₂O₃(110), with [1-1-1] along [001], in 155.9 Å² and 362 atoms; the film is strained by +5.0% and +5.0% in the plane and −4.2% along its normal", "values": {"valence_offset_eV": -3.05, "conduction_offset_eV": 0.48, "work_of_separation_J_per_m2": 1.07, "shortest_distance_across_A": 2.21, "interface_dipole_eV": -0.42, "alignment": "straddling (type I), with the lower conduction edge in Ho₂O₃ and the higher valence edge in Ho₂O₃"}, "standard_errors": {"work_of_separation_J_per_m2": 0.02, "valence_offset_eV": 0.16, "conduction_offset_eV": 0.16, "interface_dipole_eV": 0.06, "shortest_distance_across_A": 0.02}, "definitions": {"valence_offset_eV": "The film's valence edge less the substrate's.", "conduction_offset_eV": "The film's conduction edge less the substrate's.", "work_of_separation_J_per_m2": "The energy to part the interface into two relaxed slabs, with the film still strained.", "shortest_distance_across_A": "The shortest distance between an atom of the substrate and one of the film.", "interface_dipole_eV": "How far joining raises the film's levels against the substrate's, from where a common vacuum level puts them.", "standard_errors": "Rough allowances for tied endings, a field in a slab, charge in r²SCAN's bands or a semimetal's gap on the k-mesh. They aren't statistical, and leave out the method's own error."}, "search": ["the learned potential PET-MAD, with D3's dispersion, relaxed 32 placings of 2 pairs of endings, and has a work of separation of 1.07 J/m² for this one", "Ho₂O₃ ends, before relaxing and in one cell of its face, in Ho₃O₃, HoO₃ at 0.4 Å, HoO₃ at 1.9 Å, Ho₃O₂ at 2.2 Å", "SrF₂ ends, before relaxing and in one cell of its face, in SrF₂, SrF₂ at 2.0 Å", "the potential has no spin, and was given Y in place of Ho"], "other_endings": ["in the same DFT with Ho₂O₃ ending in HoO₃, Ho₃O₂ at 0.4 Å, O at 0.6 Å, Ho₃O₃ at 2.1 Å, which ranks 0.03 J/m² behind: valence offset −2.73 eV, conduction offset +0.80 eV, dipole −0.30 eV and work of separation 1.04 J/m², with a bare ionisation energy of 6.11 eV for Ho₂O₃ and F–Ho nearest across (its joined cell's furthest atom, of F, moved 1.76 Å; less sure, for a rearranged joined cell and the start of a reaction or of mixing)", "another pair of endings ties with the first, in this ranking or in the potential's alone, so its values could have come first"], "bonding": "shortest distance across 2.21 Å (F–Ho, the film's atom first); contacts within 1.17 times their covalent radii and 0.7 Å of both atoms' shortest: F–Ho 5.1 per nm² at 2.21–2.35 Å, Sr–O 5.1 per nm² at 2.48–2.93 Å", "structure": {"cell_A": [[6.062, 8.573, 0.0], [-12.124, 8.573, 0.0], [0.0, 0.0, 50.4]], "symbols": "O Ho O O Ho Ho O O Ho O Ho O O O Ho Ho O O O Ho O Ho O O Ho Ho O O Ho O Ho O O O Ho Ho O O O Ho O Ho O O Ho Ho O O Ho O Ho O O O Ho Ho O O O Ho O Ho O O Ho Ho O O Ho O Ho O O O Ho Ho O O O Ho O Ho O O Ho Ho O O Ho O Ho O O O Ho Ho O O O Ho O Ho O O Ho Ho O O Ho O Ho O O O Ho Ho O O O Ho O Ho O O Ho Ho O O Ho O Ho O O O Ho Ho O O O Ho O Ho O O Ho Ho O O Ho O Ho O O O Ho Ho O O O Ho O Ho O O Ho Ho O O Ho O Ho O O O Ho Ho O O O Ho O Ho O O Ho Ho O O Ho O Ho O O O Ho Ho O O O Ho Sr F F Sr F F Sr F F Sr F F Sr F F Sr F F Sr F F Sr F F Sr F F Sr F F Sr F F Sr F F Sr F F Sr F F Sr F F Sr F F Sr F F Sr F F Sr F F Sr F F Sr F F Sr F F Sr F F Sr F F Sr F F Sr F F Sr F F Sr F F Sr F F Sr F F Sr F F Sr F F Sr F F Sr F F Sr F F Sr F F Sr F F Sr F F Sr F F Sr F F Sr F F Sr F F Sr F F Sr F F Sr F F Sr F F Sr F F Sr F F Sr F F Sr F F Sr F F Sr F F Sr F F Sr F F", "substrate_atoms": 200, "positions_from_the_learned_potential_A": [[0.84, 4.23, 7.68], [-7.83, 8.79, 7.86], [-8.31, 10.91, 7.74], [-5.51, 14.46, 7.9], [1.52, 2.2, 8.04], [4.58, 6.48, 8.08], [2.43, 6.91, 7.93], [-3.71, 10.49, 8.25], [-1.25, 4.13, 8.23], [-9.87, 8.59, 8.3], [1.71, 5.3, 9.4], [5.21, 7.76, 9.65], [-6.92, 9.36, 9.71], [-8.12, 13.76, 9.68], [-7.76, 11.54, 9.8], [-1.7, 7.21, 9.73], [-5.58, 11.93, 9.95], [2.05, 3.07, 9.97], [-0.47, 5.35, 9.94], [-4.71, 9.81, 10.06], [-0.73, 8.48, 11.37], [4.34, 6.56, 11.48], [2.03, 6.37, 11.44], [-0.46, 2.29, 11.63], [-1.5, 4.3, 11.71], [-7.58, 8.57, 11.72], [-5.59, 14.86, 11.77], [-8.1, 10.78, 11.93], [-10.4, 10.59, 11.93], [-5.33, 8.64, 12.03], [-1.32, 7.36, 13.34], [-5.59, 11.78, 13.42], [-8.1, 14.11, 13.43], [-0.47, 5.21, 13.51], [1.71, 5.64, 13.59], [-4.35, 9.92, 13.59], [2.04, 3.44, 13.66], [0.85, 7.78, 13.74], [-11.28, 9.37, 13.75], [-7.77, 11.93, 13.83], [3.88, 8.57, 15.12], [-4.74, 13.0, 15.2], [-2.31, 6.67, 15.21], [-8.37, 10.4, 15.35], [4.55, 6.43, 15.44], [1.52, 2.14, 15.44], [-0.72, 2.46, 15.53], [2.31, 6.19, 15.67], [1.71, 8.43, 15.68], [-6.91, 12.87, 15.76], [-4.35, 9.51, 17.06], [2.18, 3.49, 17.13], [-0.85, 5.08, 17.14], [-11.13, 9.42, 17.22], [-1.71, 7.22, 17.3], [-7.77, 11.51, 17.3], [0.47, 7.65, 17.37], [5.07, 7.32, 17.45], [-6.53, 9.65, 17.46], [1.32, 5.5, 17.54], [-6.78, 12.78, 18.83], [1.32, 2.28, 18.91], [-4.02, 10.67, 18.92], [2.56, 6.57, 19.07], [-7.58, 8.57, 19.15], [-1.52, 4.29, 19.15], [-8.62, 10.58, 19.24], [-2.04, 6.47, 19.39], [-7.38, 14.86, 19.39], [0.72, 4.37, 19.47], [-7.38, 11.67, 20.81], [0.48, 7.5, 20.87], [-11.11, 9.77, 20.88], [-6.53, 9.49, 20.94], [-4.36, 9.93, 21.03], [1.71, 5.61, 21.07], [5.08, 7.72, 21.12], [-5.19, 12.09, 21.23], [-8.26, 13.68, 21.18], [-1.7, 7.67, 21.23], [0.89, 4.24, 22.67], [-7.77, 8.68, 22.67], [-8.4, 10.9, 22.63], [-5.4, 14.63, 22.91], [-10.61, 10.66, 22.93], [4.48, 6.46, 23.01], [2.26, 6.7, 23.03], [-3.76, 10.42, 23.15], [-1.32, 4.23, 23.21], [-9.98, 8.49, 23.37], [1.78, 5.06, 24.59], [5.13, 7.81, 24.77], [-6.89, 9.33, 24.54], [-8.15, 13.52, 24.43], [-7.79, 11.44, 24.71], [-1.74, 7.33, 24.65], [-5.58, 11.72, 24.97], [-10.12, 11.34, 24.99], [-0.3, 5.73, 25.0], [-4.8, 9.59, 24.84], [-2.19, 12.8, 7.68], [1.26, 8.79, 7.86], [0.78, 10.91, 7.74], [-2.48, 5.89, 7.9], [-1.51, 10.77, 8.04], [-4.52, 6.48, 8.08], [-6.67, 6.91, 7.93], [-0.67, 1.92, 8.25], [-4.28, 12.7, 8.23], [-0.77, 8.59, 8.3], [-7.39, 5.3, 9.4], [-3.88, 7.76, 9.65], [2.17, 9.36, 9.71], [-5.09, 5.18, 9.68], [1.34, 11.54, 9.8], [-4.73, 15.78, 9.73], [-2.55, 3.36, 9.95], [-0.98, 11.64, 9.97], [-3.5, 13.92, 9.94], [-1.68, 1.24, 10.06], [-9.83, 8.48, 11.37], [-4.75, 6.56, 11.48], [-7.06, 6.37, 11.44], [-3.49, 10.86, 11.63], [-4.53, 12.87, 11.71], [1.51, 8.57, 11.72], [-2.56, 6.29, 11.77], [1.0, 10.78, 11.93], [-1.31, 10.59, 11.93], [3.77, 8.64, 12.03], [-10.41, 7.36, 13.34], [-2.56, 3.21, 13.42], [-5.07, 5.54, 13.43], [-3.5, 13.78, 13.51], [-7.38, 5.64, 13.59], [-1.32, 1.35, 13.59], [-0.99, 12.01, 13.66], [-8.24, 7.78, 13.74], [-2.18, 9.37, 13.75], [-4.74, 3.35, 13.83], [-5.21, 8.57, 15.12], [-1.71, 4.43, 15.2], [-5.34, 15.24, 15.21], [0.72, 10.4, 15.35], [-4.55, 6.43, 15.44], [-1.52, 10.72, 15.44], [-3.75, 11.04, 15.53], [-6.78, 6.19, 15.67], [-7.38, 8.43, 15.68], [-3.88, 4.29, 15.76], [-1.32, 0.93, 17.06], [-0.85, 12.06, 17.13], [-3.88, 13.65, 17.14], [-2.04, 9.42, 17.22], [-4.74, 15.8, 17.3], [1.32, 11.51, 17.3], [-8.62, 7.65, 17.37], [-4.02, 7.32, 17.45], [2.56, 9.65, 17.46], [-7.77, 5.5, 17.54], [-3.75, 4.2, 18.83], [-1.71, 10.86, 18.91], [-0.99, 2.1, 18.92], [-6.53, 6.57, 19.07], [1.52, 8.57, 19.15], [-4.55, 12.86, 19.15], [0.47, 10.58, 19.24], [-5.07, 15.05, 19.39], [-4.35, 6.29, 19.39], [-2.31, 12.94, 19.47], [-4.34, 3.07, 20.81], [-8.65, 7.49, 20.86], [-2.04, 9.85, 20.87], [2.58, 9.49, 20.95], [-1.31, 1.35, 21.02], [-7.39, 5.62, 21.03], [-4.01, 7.72, 21.1], [-2.15, 3.54, 21.21], [-5.22, 5.07, 21.16], [-4.77, 16.15, 21.3], [-2.21, 12.89, 22.6], [1.37, 8.68, 22.71], [0.71, 10.92, 22.65], [-2.26, 6.18, 22.81], [-1.52, 10.78, 22.92], [-4.53, 6.35, 22.93], [-6.74, 6.74, 22.94], [-0.72, 1.94, 23.09], [-4.38, 12.68, 23.34], [-0.84, 8.64, 23.25], [-7.3, 5.27, 24.49], [-3.89, 7.63, 24.66], [2.33, 9.37, 24.59], [-5.06, 4.96, 24.54], [1.25, 11.38, 24.77], [-4.83, 15.67, 24.77], [-2.61, 3.39, 24.76], [-1.11, 11.62, 24.94], [-3.4, 14.03, 24.96], [-1.7, 1.38, 24.87], [-0.01, 6.64, 42.59], [1.56, 8.63, 42.72], [0.43, 11.8, 42.71], [1.0, 10.21, 40.9], [-1.51, 10.88, 40.78], [-0.53, 8.11, 40.78], [-0.01, 6.64, 38.82], [1.52, 8.75, 38.86], [0.48, 11.68, 38.86], [1.0, 10.21, 36.89], [-1.51, 10.89, 36.89], [-0.53, 8.1, 36.89], [-0.01, 6.64, 34.94], [1.52, 8.75, 34.94], [0.48, 11.68, 34.94], [1.0, 10.21, 32.98], [-1.51, 10.89, 32.98], [-0.53, 8.1, 32.98], [-0.03, 6.62, 31.1], [1.55, 8.74, 31.02], [0.4, 11.63, 31.0], [1.03, 10.16, 29.02], [-1.56, 10.87, 28.88], [-0.6, 8.09, 29.22], [-0.02, 6.49, 27.43], [1.49, 8.39, 27.37], [1.04, 11.63, 26.99], [-6.08, 10.92, 42.59], [-4.51, 12.92, 42.72], [-5.63, 16.09, 42.71], [-5.06, 14.5, 40.9], [4.55, 6.6, 40.78], [-6.59, 12.4, 40.78], [-6.07, 10.93, 38.82], [-4.55, 13.04, 38.86], [-5.58, 15.96, 38.86], [-5.06, 14.5, 36.89], [4.55, 6.6, 36.89], [-6.59, 12.39, 36.89], [-6.07, 10.93, 34.94], [-4.54, 13.03, 34.94], [-5.58, 15.96, 34.94], [-5.06, 14.5, 32.98], [4.55, 6.6, 32.98], [-6.59, 12.39, 32.98], [-6.04, 10.92, 31.12], [-4.49, 13.07, 31.01], [-5.62, 15.99, 31.03], [-4.95, 14.64, 29.09], [4.58, 6.55, 28.89], [-6.69, 12.48, 29.34], [-6.05, 11.08, 27.54], [-4.54, 12.85, 27.63], [-5.0, 16.16, 26.93], [4.03, 8.07, 42.59], [-0.46, 1.49, 42.72], [-1.59, 4.66, 42.71], [-1.02, 3.07, 40.9], [-3.53, 3.74, 40.78], [3.51, 9.54, 40.78], [4.03, 8.07, 38.82], [-0.51, 1.61, 38.86], [-1.54, 4.53, 38.86], [-1.02, 3.07, 36.89], [-3.53, 3.75, 36.89], [3.51, 9.53, 36.89], [4.03, 8.07, 34.94], [-0.5, 1.6, 34.94], [-1.54, 4.53, 34.94], [-1.02, 3.07, 32.98], [-3.53, 3.75, 32.98], [3.51, 9.53, 32.98], [4.03, 8.08, 31.03], [-0.53, 1.62, 30.98], [-1.54, 4.54, 31.02], [-1.18, 3.04, 29.02], [-3.58, 3.6, 29.22], [3.55, 9.39, 28.95], [3.76, 7.73, 27.04], [-0.73, 1.47, 26.9], [-1.83, 4.92, 27.62], [-2.03, 12.35, 42.59], [-6.53, 5.77, 42.72], [-7.65, 8.94, 42.71], [-7.08, 7.35, 40.9], [-9.59, 8.02, 40.78], [-2.55, 13.82, 40.78], [-2.03, 12.36, 38.82], [-6.57, 5.89, 38.86], [-7.6, 8.82, 38.86], [-7.08, 7.35, 36.89], [-9.59, 8.03, 36.89], [-2.55, 13.82, 36.89], [-2.03, 12.36, 34.94], [-6.56, 5.89, 34.94], [-7.6, 8.82, 34.94], [-7.08, 7.35, 32.98], [-9.59, 8.03, 32.98], [-2.55, 13.82, 32.98], [-2.01, 12.37, 31.02], [-6.51, 5.94, 30.96], [-7.58, 8.83, 31.01], [-7.12, 7.39, 28.98], [-9.6, 8.12, 29.13], [-2.46, 13.88, 29.06], [-2.33, 12.28, 27.08], [-6.81, 5.68, 26.75], [-7.68, 9.17, 27.4], [-10.12, 9.5, 42.59], [-8.55, 11.49, 42.72], [2.46, 6.09, 42.71], [3.02, 4.5, 40.9], [0.51, 5.17, 40.78], [1.49, 2.39, 40.78], [-10.11, 9.5, 38.82], [-8.59, 11.61, 38.86], [2.5, 5.96, 38.86], [3.02, 4.5, 36.89], [0.51, 5.17, 36.89], [1.49, 2.39, 36.89], [-10.11, 9.5, 34.94], [-8.58, 11.6, 34.94], [2.5, 5.96, 34.94], [3.02, 4.5, 32.98], [0.51, 5.17, 32.98], [1.49, 2.39, 32.98], [-10.12, 9.52, 31.05], [-8.65, 11.58, 31.03], [2.57, 5.98, 31.0], [3.03, 4.48, 29.1], [0.6, 5.08, 29.22], [1.46, 2.45, 29.0], [-10.01, 9.83, 27.1], [-8.29, 11.75, 27.04], [2.27, 5.74, 26.82], [-4.06, 5.21, 42.59], [-2.49, 7.2, 42.72], [-3.61, 10.37, 42.71], [-3.04, 8.78, 40.9], [-5.55, 9.45, 40.78], [-4.57, 6.68, 40.78], [-4.05, 5.21, 38.82], [-2.53, 7.32, 38.86], [-3.56, 10.25, 38.86], [-3.04, 8.78, 36.89], [-5.55, 9.46, 36.89], [-4.57, 6.68, 36.89], [-4.05, 5.21, 34.94], [-2.52, 7.32, 34.94], [-3.56, 10.25, 34.94], [-3.04, 8.78, 32.98], [-5.55, 9.46, 32.98], [-4.57, 6.68, 32.98], [-4.07, 5.2, 31.0], [-2.61, 7.3, 30.99], [-3.49, 10.26, 30.99], [-3.01, 8.76, 29.02], [-5.45, 9.44, 29.19], [-4.57, 6.7, 28.79], [-4.08, 5.35, 26.84], [-2.07, 7.67, 26.85], [-3.85, 10.08, 26.86]], "relaxed_positions_A": [[0.84, 4.23, 7.68], [-7.83, 8.79, 7.86], [-8.31, 10.91, 7.74], [-5.51, 14.46, 7.9], [1.52, 2.2, 8.04], [4.58, 6.48, 8.08], [2.43, 6.91, 7.93], [-3.71, 10.49, 8.25], [-1.25, 4.13, 8.23], [-9.87, 8.59, 8.3], [1.71, 5.3, 9.4], [5.21, 7.76, 9.65], [-6.92, 9.36, 9.71], [-8.12, 13.76, 9.68], [-7.76, 11.54, 9.8], [-1.7, 7.21, 9.73], [-5.58, 11.93, 9.95], [2.05, 3.07, 9.97], [-0.47, 5.35, 9.94], [-4.71, 9.81, 10.06], [-0.73, 8.48, 11.37], [4.34, 6.56, 11.48], [2.03, 6.37, 11.44], [-0.46, 2.29, 11.63], [-1.5, 4.3, 11.71], [-7.58, 8.57, 11.72], [-5.59, 14.86, 11.77], [-8.1, 10.78, 11.93], [-10.4, 10.59, 11.93], [-5.33, 8.64, 12.03], [-1.32, 7.36, 13.34], [-5.59, 11.78, 13.42], [-8.1, 14.11, 13.43], [-0.47, 5.21, 13.51], [1.71, 5.64, 13.59], [-4.35, 9.92, 13.59], [2.04, 3.44, 13.66], [0.85, 7.78, 13.74], [-11.28, 9.37, 13.75], [-7.77, 11.93, 13.83], [3.88, 8.57, 15.12], [-4.74, 13.0, 15.2], [-2.31, 6.67, 15.21], [-8.37, 10.4, 15.35], [4.55, 6.43, 15.44], [1.52, 2.14, 15.44], [-0.72, 2.46, 15.53], [2.31, 6.19, 15.67], [1.71, 8.43, 15.68], [-6.91, 12.87, 15.76], [-4.35, 9.51, 17.06], [2.18, 3.49, 17.13], [-0.85, 5.08, 17.14], [-11.13, 9.42, 17.22], [-1.71, 7.22, 17.3], [-7.77, 11.51, 17.3], [0.47, 7.65, 17.37], [5.07, 7.32, 17.45], [-6.53, 9.65, 17.46], [1.32, 5.5, 17.54], [-6.78, 12.78, 18.83], [1.32, 2.28, 18.91], [-4.02, 10.67, 18.92], [2.56, 6.57, 19.07], [-7.58, 8.57, 19.15], [-1.52, 4.29, 19.15], [-8.62, 10.58, 19.24], [-2.04, 6.47, 19.39], [-7.38, 14.86, 19.39], [0.72, 4.37, 19.47], [-7.37, 11.67, 20.77], [0.48, 7.5, 20.85], [-11.12, 9.76, 20.84], [-6.53, 9.5, 20.93], [-4.36, 9.93, 20.99], [1.72, 5.63, 21.03], [5.08, 7.73, 21.08], [-5.19, 12.08, 21.21], [-8.25, 13.67, 21.16], [-1.7, 7.69, 21.19], [0.89, 4.25, 22.6], [-7.79, 8.69, 22.62], [-8.41, 10.91, 22.57], [-5.4, 14.63, 22.84], [-10.6, 10.68, 22.86], [4.47, 6.47, 22.94], [2.26, 6.71, 22.99], [-3.73, 10.43, 23.09], [-1.31, 4.24, 23.14], [-9.98, 8.51, 23.32], [1.77, 5.06, 24.49], [5.14, 7.84, 24.65], [-6.89, 9.36, 24.47], [-8.16, 13.56, 24.39], [-7.79, 11.48, 24.61], [-1.74, 7.33, 24.54], [-5.57, 11.73, 24.87], [-10.1, 11.38, 24.89], [-0.33, 5.73, 24.9], [-4.8, 9.6, 24.73], [-2.19, 12.8, 7.68], [1.26, 8.79, 7.86], [0.78, 10.91, 7.74], [-2.48, 5.89, 7.9], [-1.51, 10.77, 8.04], [-4.52, 6.48, 8.08], [-6.67, 6.91, 7.93], [-0.67, 1.92, 8.25], [-4.28, 12.7, 8.23], [-0.77, 8.59, 8.3], [-7.39, 5.3, 9.4], [-3.88, 7.76, 9.65], [2.17, 9.36, 9.71], [-5.09, 5.18, 9.68], [1.34, 11.54, 9.8], [-4.73, 15.78, 9.73], [-2.55, 3.36, 9.95], [-0.98, 11.64, 9.97], [-3.5, 13.92, 9.94], [-1.68, 1.24, 10.06], [-9.83, 8.48, 11.37], [-4.75, 6.56, 11.48], [-7.06, 6.37, 11.44], [-3.49, 10.86, 11.63], [-4.53, 12.87, 11.71], [1.51, 8.57, 11.72], [-2.56, 6.29, 11.77], [1.0, 10.78, 11.93], [-1.31, 10.59, 11.93], [3.77, 8.64, 12.03], [-10.41, 7.36, 13.34], [-2.56, 3.21, 13.42], [-5.07, 5.54, 13.43], [-3.5, 13.78, 13.51], [-7.38, 5.64, 13.59], [-1.32, 1.35, 13.59], [-0.99, 12.01, 13.66], [-8.24, 7.78, 13.74], [-2.18, 9.37, 13.75], [-4.74, 3.35, 13.83], [-5.21, 8.57, 15.12], [-1.71, 4.43, 15.2], [-5.34, 15.24, 15.21], [0.72, 10.4, 15.35], [-4.55, 6.43, 15.44], [-1.52, 10.72, 15.44], [-3.75, 11.04, 15.53], [-6.78, 6.19, 15.67], [-7.38, 8.43, 15.68], [-3.88, 4.29, 15.76], [-1.32, 0.93, 17.06], [-0.85, 12.06, 17.13], [-3.88, 13.65, 17.14], [-2.04, 9.42, 17.22], [-4.74, 15.8, 17.3], [1.32, 11.51, 17.3], [-8.62, 7.65, 17.37], [-4.02, 7.32, 17.45], [2.56, 9.65, 17.46], [-7.77, 5.5, 17.54], [-3.75, 4.2, 18.83], [-1.71, 10.86, 18.91], [-0.99, 2.1, 18.92], [-6.53, 6.57, 19.07], [1.52, 8.57, 19.15], [-4.55, 12.86, 19.15], [0.47, 10.58, 19.24], [-5.07, 15.05, 19.39], [-4.35, 6.29, 19.39], [-2.31, 12.94, 19.47], [-4.34, 3.07, 20.78], [-8.65, 7.49, 20.84], [-2.04, 9.84, 20.84], [2.58, 9.49, 20.93], [-1.32, 1.35, 20.98], [-7.38, 5.64, 20.99], [-4.01, 7.73, 21.06], [-2.17, 3.54, 21.18], [-5.23, 5.06, 21.13], [-4.77, 16.17, 21.26], [-2.19, 12.88, 22.55], [1.36, 8.69, 22.66], [0.71, 10.91, 22.6], [-2.27, 6.19, 22.75], [-1.5, 10.78, 22.86], [-4.54, 6.37, 22.85], [-6.74, 6.77, 22.88], [-0.71, 1.98, 23.03], [-4.36, 12.68, 23.27], [-0.83, 8.65, 23.2], [-7.3, 5.26, 24.39], [-3.91, 7.61, 24.6], [2.36, 9.38, 24.53], [-5.07, 4.95, 24.41], [1.27, 11.39, 24.7], [-4.83, 15.66, 24.66], [-2.6, 3.41, 24.67], [-1.07, 11.62, 24.86], [-3.39, 14.03, 24.87], [-1.68, 1.41, 24.79], [-0.02, 6.61, 42.44], [1.55, 8.6, 42.57], [0.43, 11.77, 42.57], [0.99, 10.18, 40.75], [-1.52, 10.85, 40.63], [-0.54, 8.08, 40.63], [-0.02, 6.61, 38.67], [1.51, 8.72, 38.72], [0.47, 11.65, 38.71], [0.99, 10.18, 36.75], [-1.52, 10.86, 36.75], [-0.54, 8.07, 36.75], [-0.02, 6.61, 34.79], [1.51, 8.72, 34.79], [0.47, 11.65, 34.79], [0.99, 10.18, 32.84], [-1.52, 10.86, 32.84], [-0.54, 8.07, 32.84], [-0.03, 6.59, 30.95], [1.55, 8.7, 30.87], [0.35, 11.6, 30.87], [1.02, 10.11, 28.87], [-1.57, 10.83, 28.74], [-0.62, 8.06, 29.09], [-0.07, 6.41, 27.32], [1.44, 8.31, 27.25], [1.14, 11.71, 26.9], [-6.08, 10.9, 42.44], [-4.51, 12.89, 42.57], [-5.63, 16.06, 42.57], [-5.07, 14.47, 40.75], [4.54, 6.57, 40.63], [-6.6, 12.37, 40.63], [-6.08, 10.9, 38.67], [-4.55, 13.01, 38.72], [-5.59, 15.93, 38.71], [-5.07, 14.47, 36.75], [4.54, 6.57, 36.75], [-6.6, 12.36, 36.75], [-6.08, 10.9, 34.79], [-4.55, 13.0, 34.79], [-5.59, 15.93, 34.79], [-5.07, 14.47, 32.84], [4.54, 6.57, 32.84], [-6.6, 12.36, 32.84], [-6.05, 10.89, 30.97], [-4.51, 13.05, 30.88], [-5.63, 15.96, 30.89], [-4.98, 14.6, 28.95], [4.55, 6.5, 28.73], [-6.71, 12.44, 29.19], [-6.06, 11.03, 27.41], [-4.51, 12.75, 27.58], [-5.01, 16.11, 26.81], [4.02, 8.04, 42.44], [-0.47, 1.46, 42.57], [-1.59, 4.63, 42.57], [-1.03, 3.04, 40.75], [-3.54, 3.71, 40.63], [3.5, 9.51, 40.63], [4.03, 8.04, 38.67], [-0.51, 1.58, 38.72], [-1.55, 4.5, 38.71], [-1.03, 3.04, 36.75], [-3.54, 3.72, 36.75], [3.51, 9.5, 36.75], [4.02, 8.04, 34.79], [-0.51, 1.57, 34.79], [-1.55, 4.5, 34.79], [-1.03, 3.04, 32.84], [-3.54, 3.72, 32.84], [3.51, 9.5, 32.84], [4.02, 8.05, 30.85], [-0.53, 1.58, 30.85], [-1.52, 4.54, 30.92], [-1.17, 2.98, 28.9], [-3.5, 3.33, 29.34], [3.58, 9.29, 28.74], [3.71, 7.66, 26.83], [-0.65, 1.53, 26.75], [-1.94, 4.92, 27.63], [-2.04, 12.32, 42.44], [-6.53, 5.74, 42.57], [-7.66, 8.91, 42.57], [-7.09, 7.32, 40.75], [-9.6, 7.99, 40.63], [-2.56, 13.79, 40.63], [-2.04, 12.33, 38.67], [-6.57, 5.86, 38.72], [-7.61, 8.79, 38.71], [-7.09, 7.32, 36.75], [-9.6, 8.0, 36.75], [-2.56, 13.79, 36.75], [-2.04, 12.33, 34.79], [-6.57, 5.86, 34.79], [-7.61, 8.79, 34.79], [-7.09, 7.32, 32.84], [-9.6, 8.0, 32.84], [-2.56, 13.79, 32.84], [-2.02, 12.34, 30.86], [-6.53, 5.9, 30.84], [-7.59, 8.8, 30.88], [-7.13, 7.36, 28.85], [-9.61, 8.06, 29.0], [-2.46, 13.86, 28.92], [-2.32, 12.28, 26.96], [-6.82, 5.71, 26.61], [-7.7, 9.15, 27.34], [-10.12, 9.47, 42.44], [-8.55, 11.46, 42.57], [2.45, 6.06, 42.57], [3.01, 4.47, 40.75], [0.5, 5.14, 40.63], [1.48, 2.36, 40.63], [-10.12, 9.47, 38.67], [-8.6, 11.58, 38.72], [2.5, 5.93, 38.71], [3.01, 4.47, 36.75], [0.5, 5.14, 36.75], [1.48, 2.36, 36.75], [-10.12, 9.47, 34.79], [-8.59, 11.57, 34.79], [2.49, 5.93, 34.79], [3.01, 4.47, 32.84], [0.5, 5.14, 32.84], [1.48, 2.36, 32.84], [-10.12, 9.48, 30.9], [-8.65, 11.55, 30.9], [2.56, 5.95, 30.86], [3.02, 4.44, 28.95], [0.59, 5.01, 29.1], [1.49, 2.4, 28.87], [-10.02, 9.8, 26.95], [-8.28, 11.72, 26.89], [2.22, 5.67, 26.71], [-4.06, 5.18, 42.44], [-2.49, 7.17, 42.57], [-3.61, 10.34, 42.57], [-3.05, 8.75, 40.75], [-5.56, 9.42, 40.63], [-4.58, 6.65, 40.63], [-4.06, 5.18, 38.67], [-2.53, 7.29, 38.72], [-3.57, 10.22, 38.71], [-3.05, 8.75, 36.75], [-5.56, 9.43, 36.75], [-4.58, 6.65, 36.75], [-4.06, 5.18, 34.79], [-2.53, 7.29, 34.79], [-3.57, 10.22, 34.79], [-3.05, 8.75, 32.84], [-5.56, 9.43, 32.84], [-4.58, 6.65, 32.84], [-4.06, 5.15, 30.83], [-2.62, 7.28, 30.86], [-3.51, 10.24, 30.86], [-3.02, 8.73, 28.89], [-5.45, 9.4, 29.06], [-4.59, 6.66, 28.67], [-4.06, 5.5, 26.6], [-2.13, 7.57, 26.74], [-3.86, 10.03, 26.72]], "largest_force_eV_per_A": 0.075}, "notes_on_the_results": {"warnings": ["In the slab of SrF₂, the elements' potentials have shifted from the bulk's by amounts that differ by 0.32 eV, and their mean places its edges."]}, "run_times": ["structure search with the learned potential PET-MAD and D3 (362 atoms): 1,073 s on 16 vCPUs (AMD EPYC).", "r²SCAN+rVV10 potentials and edges of a bulk crystal in our DFT code, 2 runs (3 to 40 atoms): 8 to 13 s each on 16 vCPUs (Intel Xeon).", "HSE06 band edges of a bulk crystal in our DFT code (40 atoms): 229 s on 60 vCPUs (Intel Xeon).", "HSE06 band edges of a bulk crystal in our DFT code (3 atoms): 9 s on 16 vCPUs (Intel Xeon).", "r²SCAN+rVV10 relaxation of a slab in our DFT code, 5 runs (162 to 362 atoms): 136 to 3,346 s each on 16 vCPUs (AMD EPYC, Intel Xeon).", "r²SCAN+rVV10 single point of a slab in our DFT code, 5 runs (162 to 362 atoms): 106 to 2,070 s each on 16 vCPUs (Intel Xeon)."]}